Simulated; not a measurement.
{"material": "R-3m NaTmS₂(10-14) on I-4 Cu₂ZnSnSe₄(001)", "family": "junctions of semiconductors and insulators", "design": {"substrate": "Cu2ZnSnSe4", "film": "NaTmS2", "fit": 1}, "method": "One abrupt interface between two stoichiometric slabs in vacuum, at 0 K, with the film strained to the substrate. Indices are on the axes of each space group's standard setting. Each crystal was relaxed beforehand in r²SCAN+rVV10 in VASP. The learned potential PET-MAD ranked its faces and endings, and with D3 chose the arrangement, and but for magnetic metals and some other magnets set the film's thinning and inner displacements and each slab's far face, which DFT holds as they are. r²SCAN+rVV10 in our DFT code (PAW, 480 eV, dipole correction) relaxed up to 6 Å on each side of the interface, and the same atoms of each slab alone, for up to three pairs of endings. The values are those of the pair with the highest work of separation less the cost of its two cuts, which is the potential's less what the bare slabs gain in DFT. Band edges are those of the unstrained bulk crystals in HSE06, plus any spin–orbit shift from r²SCAN in VASP, lined up by the atoms' potentials in each slab's middle, and followed to the interface along any field there.", "check_against_measurements": {"summary": "The valence offsets were compared with published measurements on 103 pairs, whatever face was measured, and the conduction offsets on 40, many of them derived from measured gaps. They were 0.91 and 0.93 eV off (root mean square). Half of the valence offsets were within 0.38 eV, but 19 missed by over 1 eV, and the worst by 3.9 eV. Sorted afterwards, those with a face that is said to be made neutral by a partly filled plane, or with a warning of a field, did no better than predicting no change, and those with a gap of over 6 eV were about 1.2 eV off. The work and the dipole are unchecked. About a fifth of the library was added after this comparison: most of its magnets, ordered alloys and semimetals, every crystal of over 24 atoms, and those with Pr, Nd or a noble gas.", "properties": {"valence offset": {"bar": "missed, with a mean error in a change of 0.92 eV, against a bar of 0.35 and 1.76 for predicting no change", "least_change_taken_as_resolved": "0.95 eV"}, "conduction offset": {"bar": "missed, with a mean error in a change of 0.70 eV, against a bar of 0.35 and 1.42 for predicting no change", "least_change_taken_as_resolved": "0.95 eV"}}}, "warnings": ["The 4f electrons of Tm are held in the core, as for a trivalent atom, by pslibrary's PAW files with an added f projector that was set by agreement with VASP.", "Nothing tests how far the two crystals would react in time, or whether this interface could be grown. Other faces, endings or oxygen contents can give very different values."], "caution": "Some of these results are doubtful; see the notes after them.", "substrate": {"formula": "Cu2ZnSnSe4", "space_group": "I-4", "lattice_lengths_A": [5.678, 5.678, 11.33], "face": "(001)", "cells_in_the_ending": 2, "outer_planes_before_relaxing": "CuZn, Se₄ at 1.4 Å, Cu₂Sn₂ at 2.8 Å", "on_the_relaxed_bare_face": "each element's outermost atom lies at a depth of 0.0 Å for Cu, 0.1 Å for Se, 0.3 Å for Zn and 1.7 Å for Sn", "hse06_gap_eV": 0.76, "r2scan_rvv10_gap_without_spin_orbit_coupling_eV": 0.08, "spin_orbit_coupling_included": true, "bare_ionisation_energy_eV": 5.33, "bare_electron_affinity_eV": 4.57}, "film": {"formula": "NaTmS2", "space_group": "R-3m", "lattice_lengths_A": [3.896, 3.896, 19.649], "face": "(10-14)", "cells_in_the_ending": 1, "outer_planes_before_relaxing": "NaTmS₂, NaTmS₂ at 2.9 Å", "on_the_relaxed_bare_face": "each element's outermost atom lies at a depth of 0.0 Å for S, 0.1 Å for Na and 0.3 Å for Tm", "note": "The lattice lengths are the unstrained crystal's, and the bare levels the strained film's.", "hse06_gap_eV": 3.17, "r2scan_rvv10_gap_without_spin_orbit_coupling_eV": 2.67, "spin_orbit_coupling_included": true, "bare_ionisation_energy_eV": 5.8, "bare_electron_affinity_eV": 2.63}, "fit": "2 cells of NaTmS₂(10-14) on 2 of Cu₂ZnSnSe₄(001), with [1-210] along [110], in 64.5 Å² and 120 atoms; the film is strained by +3.1% and +1.1% in the plane and −0.7% along its normal", "values": {"valence_offset_eV": -1.28, "conduction_offset_eV": 1.12, "work_of_separation_J_per_m2": 0.86, "shortest_distance_across_A": 2.29, "interface_dipole_eV": -0.82, "alignment": "straddling (type I), with the lower conduction edge in Cu₂ZnSnSe₄ and the higher valence edge in Cu₂ZnSnSe₄"}, "standard_errors": {"work_of_separation_J_per_m2": 0.04, "valence_offset_eV": 0.28, "conduction_offset_eV": 0.28, "interface_dipole_eV": 0.56, "shortest_distance_across_A": 0.05}, "definitions": {"valence_offset_eV": "The film's valence edge less the substrate's.", "conduction_offset_eV": "The film's conduction edge less the substrate's.", "work_of_separation_J_per_m2": "The energy to part the interface into two relaxed slabs, with the film still strained.", "shortest_distance_across_A": "The shortest distance between an atom of the substrate and one of the film.", "interface_dipole_eV": "How far joining raises the film's levels against the substrate's, from where a common vacuum level puts them.", "standard_errors": "Rough allowances for tied endings, a field in a slab, charge in r²SCAN's bands or a semimetal's gap on the k-mesh. They aren't statistical, and leave out the method's own error."}, "search": ["the learned potential PET-MAD, with D3's dispersion, relaxed 64 placings of 2 pairs of endings, and has a work of separation of 0.91 J/m² for this one", "Cu₂ZnSnSe₄(001) is made neutral by a partly filled outer plane, and ends, before relaxing and in 2 cells of its face, in CuZn, Se₄ at 1.4 Å, Cu₂Sn₂ at 2.8 Å", "NaTmS₂ ends, before relaxing and in one cell of its face, in NaTmS₂, NaTmS₂ at 2.9 Å", "the potential has no spin, and was given Y in place of Tm"], "other_endings": ["in the same DFT with Cu₂ZnSnSe₄ ending in CuSn, Se₄ at 1.5 Å, Cu₂Zn₂ at 2.8 Å, which ranks 0.02 J/m² behind: valence offset −1.84 eV, conduction offset +0.56 eV, dipole −1.94 eV and work of separation 0.78 J/m², with a bare ionisation energy of 5.89 eV for Cu₂ZnSnSe₄ and S–Cu nearest across (its joined cell's furthest atom, of Cu, moved 1.03 Å; less sure, for a field in a slab and a rearranged bare slab)", "another pair of endings ties with the first, in this ranking or in the potential's alone, so its values could have come first"], "bonding": "shortest distance across 2.29 Å (S–Cu, the film's atom first); contacts within 1.17 times their covalent radii and 0.7 Å of both atoms' shortest: S–Cu 1.6 per nm² at 2.29 Å, S–Zn 1.6 per nm² at 2.31 Å, Tm–Se 3.1 per nm² at 2.91 Å, Na–Se 3.1 per nm² at 2.94–2.95 Å, Tm–Cu 1.6 per nm² at 2.97 Å", "structure": {"cell_A": [[5.678, 5.678, 0.0], [-5.678, 5.678, 0.0], [0.0, 0.0, 53.76]], "symbols": "Cu Zn Se Se Se Se Cu Sn Cu Sn Se Se Se Se Cu Zn Cu Zn Se Se Se Se Cu Sn Cu Sn Se Se Se Se Cu Zn Cu Zn Se Se Se Se Cu Sn Cu Sn Se Se Se Se Cu Zn Cu Zn Se Se Se Se Cu Sn Cu Sn Se Se Se Se Cu Zn S Na Tm S S Na Tm S S Na Tm S S Na Tm S S Na Tm S S Na Tm S S Na Tm S S Na Tm S S Na Tm S S Na Tm S S Na Tm S S Na Tm S S Na Tm S S Na Tm S", "substrate_atoms": 64, "positions_from_the_learned_potential_A": [[5.66, 5.68, 7.06], [2.84, 2.85, 7.18], [-1.24, 6.94, 7.09], [1.23, 4.43, 7.09], [4.0, 7.17, 7.0], [-4.01, 4.2, 7.0], [2.98, 5.53, 8.46], [0.25, 8.48, 8.58], [-2.97, 5.83, 8.46], [-0.25, 2.88, 8.58], [-1.42, 9.88, 10.02], [1.42, 1.48, 10.02], [-1.63, 4.43, 10.08], [1.63, 6.93, 10.08], [-2.84, 8.52, 11.39], [0.0, 11.36, 11.39], [2.84, 8.52, 11.39], [0.0, 5.68, 11.39], [1.37, 9.84, 12.75], [-1.37, 1.52, 12.75], [1.37, 4.16, 12.75], [-1.37, 7.2, 12.75], [-0.0, 2.84, 14.23], [-2.84, 5.68, 14.23], [-0.0, 8.52, 14.23], [2.84, 5.68, 14.23], [1.32, 1.47, 15.7], [-1.32, 9.88, 15.7], [1.32, 7.15, 15.7], [-1.32, 4.21, 15.7], [0.0, 11.36, 17.06], [-2.84, 8.52, 17.06], [-0.0, 5.68, 17.06], [2.84, 8.52, 17.06], [-1.47, 7.0, 18.42], [1.47, 4.36, 18.42], [4.21, 7.0, 18.42], [-4.21, 4.36, 18.42], [2.84, 5.68, 19.89], [-0.0, 8.52, 19.89], [-2.84, 5.68, 19.89], [0.0, 2.84, 19.89], [4.16, 4.31, 21.37], [-4.16, 7.04, 21.37], [-1.52, 4.31, 21.37], [1.52, 7.04, 21.37], [2.84, 2.84, 22.72], [5.67, 5.68, 22.72], [2.83, 8.52, 22.72], [0.01, 5.67, 22.73], [1.35, 9.83, 24.07], [-1.38, 1.51, 24.06], [1.37, 4.16, 24.09], [-1.35, 7.21, 24.06], [0.03, 2.78, 25.54], [-2.81, 5.68, 25.5], [-0.04, 8.57, 25.62], [2.84, 5.69, 25.58], [1.38, 1.44, 26.99], [-1.58, 9.7, 27.07], [1.51, 7.34, 27.0], [-1.33, 4.19, 26.95], [-0.44, 6.24, 27.76], [0.41, 10.79, 27.83], [1.0, 10.35, 46.76], [1.07, 7.44, 46.65], [4.01, 4.5, 46.48], [4.08, 7.27, 46.59], [3.88, 4.63, 43.85], [1.14, 10.21, 43.87], [3.94, 7.41, 43.86], [-1.63, 4.46, 43.78], [3.88, 7.43, 41.11], [4.01, 4.52, 41.03], [1.17, 7.36, 41.03], [-4.38, 4.44, 40.96], [1.09, 7.38, 38.34], [-1.62, 1.63, 38.27], [-4.46, 4.47, 38.27], [1.35, 1.55, 38.2], [1.15, 10.16, 35.58], [1.28, 7.25, 35.51], [4.12, 4.41, 35.51], [-1.43, 1.5, 35.44], [4.06, 4.46, 32.77], [-4.39, 4.4, 32.7], [-1.5, 1.54, 32.69], [-1.46, 4.3, 32.61], [-1.53, 1.58, 29.97], [4.07, 4.24, 30.01], [1.41, 7.16, 29.92], [1.38, 9.96, 29.74], [-1.84, 7.51, 46.76], [-1.76, 4.6, 46.65], [1.18, 1.66, 46.48], [1.24, 4.44, 46.59], [1.04, 1.79, 43.85], [-1.7, 7.37, 43.87], [1.11, 4.57, 43.86], [1.21, 7.3, 43.78], [1.04, 4.6, 41.11], [1.17, 1.68, 41.03], [-1.67, 4.52, 41.03], [-1.54, 7.28, 40.96], [-1.75, 4.54, 38.34], [1.22, 4.47, 38.27], [-1.62, 7.31, 38.27], [4.19, 4.39, 38.2], [-1.69, 7.33, 35.58], [-1.56, 4.41, 35.51], [1.28, 1.57, 35.51], [1.41, 4.34, 35.44], [1.25, 1.63, 32.76], [-1.5, 7.2, 32.69], [1.3, 4.39, 32.71], [1.42, 7.15, 32.64], [1.25, 4.43, 29.99], [1.48, 1.6, 29.95], [-1.49, 4.33, 29.88], [-1.31, 7.04, 29.73]], "relaxed_positions_A": [[5.66, 5.68, 7.06], [2.84, 2.85, 7.18], [-1.24, 6.94, 7.09], [1.23, 4.43, 7.09], [4.0, 7.17, 7.0], [-4.01, 4.2, 7.0], [2.98, 5.53, 8.46], [0.25, 8.48, 8.58], [-2.97, 5.83, 8.46], [-0.25, 2.88, 8.58], [-1.42, 9.88, 10.02], [1.42, 1.48, 10.02], [-1.63, 4.43, 10.08], [1.63, 6.93, 10.08], [-2.84, 8.52, 11.39], [0.0, 11.36, 11.39], [2.84, 8.52, 11.39], [0.0, 5.68, 11.39], [1.37, 9.84, 12.75], [-1.37, 1.52, 12.75], [1.37, 4.16, 12.75], [-1.37, 7.2, 12.75], [0.0, 2.84, 14.23], [-2.84, 5.68, 14.23], [0.0, 8.52, 14.23], [2.84, 5.68, 14.23], [1.32, 1.47, 15.7], [-1.32, 9.88, 15.7], [1.32, 7.15, 15.7], [-1.32, 4.21, 15.7], [0.0, 11.36, 17.06], [-2.84, 8.52, 17.06], [0.0, 5.68, 17.06], [2.84, 8.52, 17.06], [-1.47, 7.0, 18.42], [1.47, 4.36, 18.42], [4.21, 7.0, 18.42], [-4.21, 4.36, 18.42], [2.84, 5.68, 19.89], [0.0, 8.52, 19.89], [-2.84, 5.68, 19.89], [0.0, 2.84, 19.89], [4.16, 4.31, 21.37], [-4.16, 7.04, 21.37], [-1.52, 4.31, 21.37], [1.52, 7.04, 21.37], [2.83, 2.85, 22.72], [5.68, 5.67, 22.73], [2.84, 8.52, 22.72], [0.02, 5.67, 22.73], [1.36, 9.82, 24.08], [-1.37, 1.5, 24.07], [1.37, 4.16, 24.11], [-1.34, 7.22, 24.06], [0.02, 2.78, 25.55], [-2.8, 5.67, 25.52], [-0.02, 8.54, 25.61], [2.85, 5.68, 25.59], [1.37, 1.44, 27.0], [-1.56, 9.67, 27.07], [1.52, 7.33, 27.03], [-1.32, 4.19, 26.99], [-0.44, 6.26, 27.77], [0.43, 10.74, 27.82], [0.94, 10.4, 46.68], [1.02, 7.48, 46.57], [3.96, 4.55, 46.4], [4.02, 7.32, 46.5], [3.82, 4.68, 43.77], [1.08, 10.26, 43.78], [3.89, 7.45, 43.78], [-1.69, 4.51, 43.7], [3.82, 7.48, 41.02], [3.95, 4.57, 40.95], [1.11, 7.41, 40.95], [-4.44, 4.49, 40.88], [1.03, 7.43, 38.26], [-1.67, 1.68, 38.19], [-4.51, 4.52, 38.19], [1.29, 1.6, 38.12], [1.09, 10.21, 35.5], [1.22, 7.3, 35.43], [4.06, 4.46, 35.43], [-1.49, 1.54, 35.35], [4.01, 4.51, 32.75], [-4.41, 4.42, 32.65], [-1.54, 1.57, 32.65], [-1.47, 4.29, 32.57], [-1.57, 1.61, 29.98], [4.05, 4.24, 30.0], [1.4, 7.16, 29.93], [1.4, 9.93, 29.74], [-1.9, 7.56, 46.68], [-1.82, 4.64, 46.57], [1.12, 1.71, 46.4], [1.18, 4.48, 46.5], [0.98, 1.84, 43.77], [-1.76, 7.42, 43.78], [1.05, 4.62, 43.78], [1.15, 7.35, 43.7], [0.98, 4.64, 41.02], [1.11, 1.73, 40.95], [-1.73, 4.57, 40.95], [-1.6, 7.33, 40.88], [-1.8, 4.59, 38.26], [1.16, 4.51, 38.19], [-1.67, 7.35, 38.19], [4.13, 4.44, 38.12], [-1.75, 7.37, 35.5], [-1.62, 4.46, 35.43], [1.22, 1.62, 35.43], [1.35, 4.38, 35.35], [1.19, 1.68, 32.74], [-1.53, 7.22, 32.65], [1.27, 4.41, 32.67], [1.41, 7.15, 32.59], [1.22, 4.45, 30.0], [1.47, 1.6, 29.95], [-1.49, 4.34, 29.89], [-1.3, 7.02, 29.76]], "largest_force_eV_per_A": 0.014}, "notes_on_the_results": {"known_limit": "Where our DFT code holds a lanthanide's 4f shell in the core, it uses pslibrary's PAW files with an added f projector. That projector was set by agreement with VASP, so a repeat in VASP isn't wholly independent. Our DFT code often warns that a k-mesh, which is shifted off Γ, lacks the crystal's symmetry. For 107 bulk crystals with that warning, the HSE06 gaps were within 0.1 eV of VASP's. Its effect on the slabs is untested. ", "warnings": ["Cu₂ZnSnSe₄'s bare levels, and so the dipole, are those of its partly filled plane, and may be far from a real surface's. So may the line-up, where the crystals hardly bond.", "r²SCAN all but closes Cu₂ZnSnSe₄'s gap, so its edges are less sure.", "In the slab of NaTmS₂, the elements' potentials have shifted from the bulk's by amounts that differ by 0.27 eV, and their mean places its edges.", "The joined cell has rearranged, moving an atom of Zn in Cu₂ZnSnSe₄ by 3.3 Å, and another search could end elsewhere.", "Alone, the slab of Cu₂ZnSnSe₄ has rearranged, moving an atom of Zn by 4.2 Å. Its bare levels are that slab's, and the work is measured against it."]}, "run_times": ["structure search with the learned potential PET-MAD and D3 (120 atoms): 345 s on 16 vCPUs (AMD EPYC).", "r²SCAN+rVV10 potentials and edges of a bulk crystal in our DFT code, 2 runs (4 to 8 atoms): 8 to 9 s each on 16 vCPUs (AMD EPYC, Intel Xeon).", "HSE06 band edges of a bulk crystal in our DFT code (8 atoms): 23 s on 16 vCPUs (Intel Xeon).", "HSE06 band edges of a bulk crystal in our DFT code (4 atoms): 19 s on 16 vCPUs (AMD EPYC).", "r²SCAN+rVV10 relaxation of a slab in our DFT code, 5 runs (56 to 120 atoms): 80 to 461 s each on 16 vCPUs (AMD EPYC, Intel Xeon).", "r²SCAN+rVV10 single point of a slab in our DFT code, 5 runs (56 to 120 atoms): 110 to 873 s each on 16 vCPUs (AMD EPYC, Intel Xeon)."]}